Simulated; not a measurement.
{"series": "The (112) films of NbAs (TaAs type) whose faces are the two unlike sides of one cut, with the upper ending in Nb, with N on the upper face", "what_changes": "the thickness", "about": "These values are gathered from the members' own records, and the series may have further members that aren't given here. A pair of members is compared in the methods that have both. The methods disagree on it if two put it in opposite orders, each by more than any stated margin, and it's otherwise too close to tell if one is within that margin. Signs are counted likewise. A percentage is null where the mean size is within the margin. Agreement between methods doesn't show that they're right.", "quantities": [{"quantity": "the ballistic conductance per area along [1-10], in 1/(fΩ m²)", "methods_and_checks": ["Plane-wave DFT in VASP, for perfect, free-standing cuts through the crystal, relaxed in r²SCAN, and scaled to each other method's lattice. The cover has one atom in each repeat of the bare film, or 3.2 per nm². It's perfectly ordered, so it changes the bands but scatters nothing. Its atoms lie 4.9 Å apart, in rows that are 6.4 Å apart and run at 0° to [1-10] and 90° to [11-1]. PBEsol+SOC has spin–orbit coupling. Sizes are nominal. The ballistic conductance counts the open channels at 300 K, and isn't a resistivity. It hasn't been checked against measurements."], "members": [{"member": "0.68 nm, of Nb6As6N", "note": "It has moments in r²SCAN, unlike the bulk in these runs. r²SCAN tends to overestimate a metal's moments, so they may be too large or spurious. The methods differ by over half on the largest moment, which is part of their spread. In r²SCAN the conductance changes by over half within 0.1 eV of the chemical potential, so a small error in the levels would move it much. Of the bare film. In r²SCAN it has a gap, so only thermal carriers conduct, and their number is very unsure, as these functionals usually underestimate gaps. The work function is then counted from within that gap. Of the bare film. In RPBE the conductance changes by over half within 0.1 eV of the chemical potential, so a small error in the levels would move it much.", "r²SCAN": 0.062, "PBEsol": 0.202, "RPBE": 0.191, "PBEsol+SOC": 0.203}, {"member": "1.13 nm, of Nb10As10N", "note": "It has moments in r²SCAN, unlike the bulk in these runs. r²SCAN tends to overestimate a metal's moments, so they may be too large or spurious. The methods differ by over half on the largest moment, which is part of their spread. In r²SCAN the conductance changes by over half within 0.1 eV of the chemical potential, so a small error in the levels would move it much.", "r²SCAN": 0.0911, "PBEsol": 0.124, "RPBE": 0.12, "PBEsol+SOC": 0.125}], "agreement": {"margin": 0.002, "all methods": {"on_each_member's_sign": {"agree": 2, "disagree": 0}, "on_each_pair's_order": {"agree": 0, "disagree": 1}}, "PBEsol against r²SCAN": {"on_each_member's_sign": {"agree": 2, "disagree": 0}, "on_each_pair's_order": {"agree": 0, "disagree": 1}, "mean_difference": 0.0864, "mean_absolute_difference_as_percent_of_the_mean_size": 112.9, "mean_absolute_difference_in_changes_between_members_as_percent_of_their_mean_size": 368.0}, "RPBE against r²SCAN": {"on_each_member's_sign": {"agree": 2, "disagree": 0}, "on_each_pair's_order": {"agree": 0, "disagree": 1}, "mean_difference": 0.0789, "mean_absolute_difference_as_percent_of_the_mean_size": 103.1, "mean_absolute_difference_in_changes_between_members_as_percent_of_their_mean_size": 344.0}, "PBEsol+SOC against r²SCAN": {"on_each_member's_sign": {"agree": 2, "disagree": 0}, "on_each_pair's_order": {"agree": 0, "disagree": 1}, "mean_difference": 0.0874, "mean_absolute_difference_as_percent_of_the_mean_size": 114.2, "mean_absolute_difference_in_changes_between_members_as_percent_of_their_mean_size": 368.0}}}, {"quantity": "the ballistic conductance per area along [11-1], in 1/(fΩ m²)", "methods_and_checks": ["Plane-wave DFT in VASP, for perfect, free-standing cuts through the crystal, relaxed in r²SCAN, and scaled to each other method's lattice. The cover has one atom in each repeat of the bare film, or 3.2 per nm². It's perfectly ordered, so it changes the bands but scatters nothing. Its atoms lie 4.9 Å apart, in rows that are 6.4 Å apart and run at 0° to [1-10] and 90° to [11-1]. PBEsol+SOC has spin–orbit coupling. Sizes are nominal. The ballistic conductance counts the open channels at 300 K, and isn't a resistivity. It hasn't been checked against measurements."], "members": [{"member": "0.68 nm, of Nb6As6N", "note": "It has moments in r²SCAN, unlike the bulk in these runs. r²SCAN tends to overestimate a metal's moments, so they may be too large or spurious. The methods differ by over half on the largest moment, which is part of their spread. In r²SCAN the conductance changes by over half within 0.1 eV of the chemical potential, so a small error in the levels would move it much. Of the bare film. In r²SCAN it has a gap, so only thermal carriers conduct, and their number is very unsure, as these functionals usually underestimate gaps. The work function is then counted from within that gap. Of the bare film. In RPBE the conductance changes by over half within 0.1 eV of the chemical potential, so a small error in the levels would move it much.", "r²SCAN": 0.0895, "PBEsol": 0.263, "RPBE": 0.256, "PBEsol+SOC": 0.261}, {"member": "1.13 nm, of Nb10As10N", "note": "It has moments in r²SCAN, unlike the bulk in these runs. r²SCAN tends to overestimate a metal's moments, so they may be too large or spurious. The methods differ by over half on the largest moment, which is part of their spread. In r²SCAN the conductance changes by over half within 0.1 eV of the chemical potential, so a small error in the levels would move it much.", "r²SCAN": 0.0848, "PBEsol": 0.194, "RPBE": 0.188, "PBEsol+SOC": 0.193}], "agreement": {"margin": 0.0009, "all methods": {"on_each_member's_sign": {"agree": 2, "disagree": 0}, "on_each_pair's_order": {"agree": 1, "disagree": 0}}, "PBEsol against r²SCAN": {"on_each_member's_sign": {"agree": 2, "disagree": 0}, "on_each_pair's_order": {"agree": 1, "disagree": 0}, "mean_difference": 0.141, "mean_absolute_difference_as_percent_of_the_mean_size": 162.2, "mean_absolute_difference_in_changes_between_members_as_percent_of_their_mean_size": 1368.1}, "RPBE against r²SCAN": {"on_each_member's_sign": {"agree": 2, "disagree": 0}, "on_each_pair's_order": {"agree": 1, "disagree": 0}, "mean_difference": 0.135, "mean_absolute_difference_as_percent_of_the_mean_size": 154.7, "mean_absolute_difference_in_changes_between_members_as_percent_of_their_mean_size": 1346.8}, "PBEsol+SOC against r²SCAN": {"on_each_member's_sign": {"agree": 2, "disagree": 0}, "on_each_pair's_order": {"agree": 1, "disagree": 0}, "mean_difference": 0.14, "mean_absolute_difference_as_percent_of_the_mean_size": 160.5, "mean_absolute_difference_in_changes_between_members_as_percent_of_their_mean_size": 1346.8}}}, {"quantity": "the adsorption energy over half a molecule, in eV", "methods_and_checks": ["Plane-wave DFT in VASP, for perfect, free-standing cuts through the crystal, relaxed in r²SCAN, and scaled to each other method's lattice. The cover has one atom in each repeat of the bare film, or 3.2 per nm². It's perfectly ordered, so it changes the bands but scatters nothing. Its atoms lie 4.9 Å apart, in rows that are 6.4 Å apart and run at 0° to [1-10] and 90° to [11-1]. PBEsol+SOC has spin–orbit coupling. Sizes are nominal. The ballistic conductance counts the open channels at 300 K, and isn't a resistivity. It hasn't been checked against measurements."], "members": [{"member": "0.68 nm, of Nb6As6N", "note": "It has moments in r²SCAN, unlike the bulk in these runs. r²SCAN tends to overestimate a metal's moments, so they may be too large or spurious. The methods differ by over half on the largest moment, which is part of their spread. In r²SCAN the conductance changes by over half within 0.1 eV of the chemical potential, so a small error in the levels would move it much. Of the bare film. In r²SCAN it has a gap, so only thermal carriers conduct, and their number is very unsure, as these functionals usually underestimate gaps. The work function is then counted from within that gap. Of the bare film. In RPBE the conductance changes by over half within 0.1 eV of the chemical potential, so a small error in the levels would move it much.", "r²SCAN": -1.15, "PBEsol": -1.4, "RPBE": -0.99}, {"member": "1.13 nm, of Nb10As10N", "note": "It has moments in r²SCAN, unlike the bulk in these runs. r²SCAN tends to overestimate a metal's moments, so they may be too large or spurious. The methods differ by over half on the largest moment, which is part of their spread. In r²SCAN the conductance changes by over half within 0.1 eV of the chemical potential, so a small error in the levels would move it much.", "r²SCAN": -1.12, "PBEsol": -1.29, "RPBE": -0.95}], "agreement": {"margin": 0.03, "all methods": {"on_each_member's_sign": {"agree": 2, "disagree": 0}, "on_each_pair's_order": {"agree": 0, "disagree": 0, "too_close_to_tell": 1}}, "PBEsol against r²SCAN": {"on_each_member's_sign": {"agree": 2, "disagree": 0}, "on_each_pair's_order": {"agree": 0, "disagree": 0, "too_close_to_tell": 1}, "mean_difference": -0.21, "mean_absolute_difference_as_percent_of_the_mean_size": 18.5, "mean_absolute_difference_in_changes_between_members_as_percent_of_their_mean_size": null}, "RPBE against r²SCAN": {"on_each_member's_sign": {"agree": 2, "disagree": 0}, "on_each_pair's_order": {"agree": 0, "disagree": 0, "too_close_to_tell": 1}, "mean_difference": 0.165, "mean_absolute_difference_as_percent_of_the_mean_size": 14.5, "mean_absolute_difference_in_changes_between_members_as_percent_of_their_mean_size": null}}}]}